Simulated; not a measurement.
{"material": "6H SiC(0001)B on R-3 MgPSe₃(0001)", "family": "junctions of semiconductors and insulators", "design": {"substrate": "MgPSe3", "film": "SiC 6H", "fit": 1}, "method": "One abrupt interface between two stoichiometric slabs in vacuum, at 0 K, with the film strained to the substrate. Indices are on the axes of each space group's standard setting. Each crystal was relaxed beforehand in r²SCAN+rVV10 in VASP. The learned potential PET-MAD ranked its faces and endings, and with D3 chose the arrangement, and but for magnetic metals and some other magnets set the film's thinning and inner displacements and each slab's far face, which DFT holds as they are. r²SCAN+rVV10 in our DFT code (PAW, 480 eV, dipole correction) relaxed up to 6 Å on each side of the interface, and the same atoms of each slab alone, for up to three pairs of endings. The values are those of the pair whose joined cell has the lowest energy in that DFT, once their unlike far faces are allowed for. The joined cells have the same atoms, and what one far face costs more than another is taken from single points of the same method, on slabs as wide as one repeat of the ending, which have those far faces, as the potential relaxed them, under the same top. Band edges are those of the unstrained bulk crystals in HSE06, plus any spin–orbit shift, lined up by the atoms' potentials in each slab's middle, and followed to the interface along any field there. The spin–orbit shifts of MgPSe₃ are from r²SCAN in VASP.", "check_against_measurements": {"summary": "The valence offsets were compared with published measurements on 103 pairs, whatever face was measured, and the conduction offsets on 40, many of them derived from measured gaps. They were 0.91 and 0.93 eV off (root mean square). Half of the valence offsets were within 0.38 eV, but 19 missed by over 1 eV, and the worst by 3.9 eV. Sorted afterwards, those with a face that is said to be made neutral by a partly filled plane, or with a warning of a field, did no better than predicting no change, and those with a gap of over 6 eV were about 1.2 eV off. The work and the dipole are unchecked. About a fifth of the library was added after this comparison: most of its magnets, ordered alloys and semimetals, every crystal of over 24 atoms, and those with Pr, Nd or a noble gas.", "properties": {"valence offset": {"bar": "missed, with a mean error in a change of 0.92 eV, against a bar of 0.35 and 1.76 for predicting no change", "least_change_taken_as_resolved": "0.95 eV"}, "conduction offset": {"bar": "missed, with a mean error in a change of 0.70 eV, against a bar of 0.35 and 1.42 for predicting no change", "least_change_taken_as_resolved": "0.95 eV"}}}, "known_limit": "Our DFT code often warns that a k-mesh, which is shifted off Γ, lacks the crystal's symmetry. For 107 bulk crystals with that warning, the HSE06 gaps were within 0.1 eV of VASP's. Its effect on the slabs is untested.", "warnings": ["Nothing tests how far the two crystals would react in time, or whether this interface could be grown. Other faces, endings or oxygen contents can give very different values."], "caution": "Some of these results are doubtful; see the notes after them.", "substrate": {"formula": "MgPSe3", "space_group": "R-3", "lattice_lengths_A": [6.392, 6.392, 20.19], "face": "(0001)", "cells_in_the_ending": 1, "outer_planes_before_relaxing": "Se₃, P at 0.6 Å, Mg₂ at 1.7 Å, P at 2.8 Å", "on_the_relaxed_bare_face": "each element's outermost atom lies at a depth of 0.0 Å for Se, 0.6 Å for P and 1.7 Å for Mg", "hse06_gap_eV": 3.0, "r2scan_rvv10_gap_without_spin_orbit_coupling_eV": 2.45, "spin_orbit_coupling_included": true, "bare_ionisation_energy_eV": 6.61, "bare_electron_affinity_eV": 3.61}, "film": {"formula": "SiC", "space_group": "P6_3mc (6H)", "lattice_lengths_A": [3.074, 3.074, 15.086], "face": "(0001)B", "cells_in_the_ending": 4, "outer_planes_before_relaxing": "Si, C₄ at 1.9 Å, Si₄ at 2.5 Å", "on_the_relaxed_bare_face": "each element's outermost atom lies at a depth of 0.0 Å for Si and 0.9 Å for C", "note": "The lattice lengths are the unstrained crystal's, and the bare levels the strained film's.", "hse06_gap_eV": 2.91, "r2scan_rvv10_gap_without_spin_orbit_coupling_eV": 2.36, "spin_orbit_coupling_included": false, "bare_ionisation_energy_eV": 6.17, "bare_electron_affinity_eV": 3.25}, "fit": "4 cells of SiC(0001)B on 1 of MgPSe₃(0001), with [2-1-10] along [1-210], in 35.4 Å² and 102 atoms; the film is strained by +4.0% and +4.0% in the plane and −0.8% along its normal", "values": {"valence_offset_eV": 1.25, "conduction_offset_eV": 1.17, "work_of_separation_J_per_m2": 0.43, "shortest_distance_across_A": 2.54, "interface_dipole_eV": 0.81, "alignment": "staggered (type II), with the lower conduction edge in MgPSe₃ and the higher valence edge in SiC"}, "standard_errors": {"valence_offset_eV": 0.08, "conduction_offset_eV": 0.08, "interface_dipole_eV": 0.08}, "definitions": {"valence_offset_eV": "The film's valence edge less the substrate's.", "conduction_offset_eV": "The film's conduction edge less the substrate's.", "work_of_separation_J_per_m2": "The energy to part the interface into two relaxed slabs, with the film still strained.", "shortest_distance_across_A": "The shortest distance between an atom of the substrate and one of the film.", "interface_dipole_eV": "How far joining raises the film's levels against the substrate's, from where a common vacuum level puts them.", "standard_errors": "Rough allowances for tied endings, a field in a slab, charge in r²SCAN's bands or a semimetal's gap on the k-mesh. They aren't statistical, and leave out the method's own error."}, "search": ["the learned potential PET-MAD, with D3's dispersion, relaxed 48 placings of 3 pairs of endings, and has a work of separation of 0.62 J/m² for this one", "MgPSe₃ ends, before relaxing and in one cell of its face, in Se₃, P at 0.6 Å, Mg₂ at 1.7 Å, P at 2.8 Å", "SiC(0001)B is made neutral by a partly filled outer plane, and ends, before relaxing and in 4 cells of its face, in Si, C₄ at 1.9 Å, Si₄ at 2.5 Å"], "other_endings": ["in the same DFT with SiC ending in another arrangement of the same planes, which ranks 0.02 J/m² behind: valence offset +1.17 eV, conduction offset +1.09 eV, dipole +0.87 eV and work of separation 0.44 J/m², with a bare ionisation energy of 6.30 eV for SiC and Si–Se nearest across (its joined cell's furthest atom, of Si, moved 2.11 Å; less sure, for a field in a slab, next to no gap in the joined cell, states deep in a bare slab's gap, a rearranged joined cell and a rearranged bare slab)", "in the same DFT with SiC ending in C₃, Si₄ at 0.6 Å, C₄ at 2.5 Å, which ranks 0.30 J/m² behind: valence offset −1.26 eV, conduction offset −1.34 eV, dipole −0.38 eV and work of separation 0.66 J/m², with a bare ionisation energy of 7.48 eV for SiC and C–P nearest across (its joined cell's furthest atom, of P, moved 1.40 Å; less sure, for a field in a slab, next to no gap in the joined cell, states deep in a bare slab's gap and a rearranged joined cell)"], "bonding": "shortest distance across 2.54 Å (Si–Se, the film's atom first); contacts within 1.17 times their covalent radii and 0.7 Å of both atoms' shortest: Si–Se 2.8 per nm² at 2.54 Å", "structure": {"cell_A": [[6.392, 0.0, 0.0], [-3.196, 5.535, 0.0], [0.0, 0.0, 53.76]], "symbols": "Se Se Se P Mg Mg P Se Se Se Se Se Se P Mg Mg P Se Se Se Se Se Se P Mg Mg P Se Se Se Si Si Si C C C C Si Si Si Si C C C C Si Si Si Si C C C C Si Si Si Si C C C C Si Si Si Si C C C C Si Si Si Si C C C C Si Si Si Si C C C C Si Si Si Si C C C C Si Si Si Si C C C C Si", "substrate_atoms": 30, "positions_from_the_learned_potential_A": [[4.24, 3.67, 6.66], [4.25, 0.02, 6.66], [1.08, 1.84, 6.66], [3.19, 1.84, 7.26], [-0.0, 3.69, 8.36], [6.39, 0.0, 8.38], [3.2, 1.85, 9.47], [2.15, 0.02, 10.08], [2.13, 3.67, 10.08], [5.3, 1.86, 10.08], [1.04, 1.84, 13.36], [-2.12, 3.72, 13.36], [1.09, 5.51, 13.36], [0.0, 0.0, 13.97], [3.2, 1.85, 15.05], [0.0, 3.69, 15.1], [3.2, 5.54, 16.18], [2.16, 3.7, 16.79], [5.32, 1.82, 16.79], [2.11, 0.02, 16.79], [-3.11, 5.52, 20.19], [3.25, 1.89, 20.17], [0.06, 3.73, 20.19], [2.18, 3.71, 20.76], [2.23, 0.1, 21.86], [-0.97, 1.8, 21.82], [2.07, 3.7, 22.97], [1.09, 1.88, 23.65], [4.32, 0.02, 23.61], [4.27, 3.68, 23.53], [2.55, 0.64, 47.1], [1.0, 3.32, 47.1], [4.1, 3.32, 47.1], [4.07, 1.55, 46.86], [1.03, 1.55, 46.85], [-0.65, 4.27, 46.89], [2.55, 4.17, 46.85], [4.15, 1.5, 44.97], [0.95, 1.5, 44.97], [-0.65, 4.27, 44.88], [2.55, 4.27, 44.97], [0.95, 5.19, 44.37], [-2.25, 5.19, 44.37], [-0.65, 2.42, 44.37], [2.55, 2.42, 44.33], [0.95, 5.19, 42.45], [-2.24, 5.19, 42.45], [-0.65, 2.43, 42.45], [2.55, 2.43, 42.45], [4.15, 1.5, 41.85], [0.95, 1.5, 41.85], [-0.65, 4.27, 41.85], [2.55, 4.27, 41.85], [4.15, 1.5, 39.96], [0.95, 1.5, 39.96], [-0.65, 4.27, 39.96], [2.55, 4.27, 39.96], [5.75, 0.58, 39.36], [2.55, 0.58, 39.36], [0.95, 3.35, 39.36], [4.15, 3.35, 39.36], [5.75, 0.58, 37.47], [2.55, 0.58, 37.47], [0.95, 3.35, 37.47], [4.15, 3.35, 37.47], [0.95, 5.19, 36.87], [-2.24, 5.19, 36.87], [-0.65, 2.43, 36.87], [2.55, 2.43, 36.87], [0.95, 5.19, 34.97], [-2.24, 5.19, 34.97], [-0.65, 2.43, 34.97], [2.55, 2.43, 34.97], [5.75, 0.58, 34.36], [2.55, 0.58, 34.36], [0.95, 3.35, 34.36], [4.15, 3.35, 34.36], [5.75, 0.58, 32.48], [2.55, 0.58, 32.48], [0.95, 3.35, 32.48], [4.15, 3.35, 32.48], [4.15, 1.5, 31.87], [0.95, 1.5, 31.87], [-0.65, 4.27, 31.87], [2.55, 4.27, 31.87], [4.15, 1.5, 29.97], [0.95, 1.5, 30.0], [-0.64, 4.28, 29.96], [2.55, 4.27, 29.96], [0.95, 5.2, 29.26], [-2.25, 5.19, 29.44], [-0.65, 2.43, 29.44], [2.55, 2.43, 29.44], [0.95, 5.19, 27.22], [-2.25, 5.29, 27.56], [-0.56, 2.38, 27.56], [2.46, 2.38, 27.56], [4.14, 1.66, 26.86], [0.95, 1.5, 27.06], [-0.77, 4.2, 26.87], [2.67, 4.2, 26.86], [4.15, 3.36, 25.97]], "relaxed_positions_A": [[4.24, 3.67, 6.66], [4.25, 0.02, 6.66], [1.08, 1.84, 6.66], [3.19, 1.84, 7.26], [-0.0, 3.69, 8.36], [6.39, 0.0, 8.38], [3.2, 1.85, 9.47], [2.15, 0.02, 10.08], [2.13, 3.67, 10.08], [5.3, 1.86, 10.08], [1.04, 1.84, 13.36], [-2.12, 3.72, 13.36], [1.09, 5.51, 13.36], [0.0, 0.0, 13.97], [3.2, 1.85, 15.05], [0.0, 3.69, 15.1], [3.2, 5.54, 16.18], [2.16, 3.7, 16.79], [5.32, 1.82, 16.79], [2.11, 0.02, 16.79], [-3.12, 5.56, 20.17], [3.25, 1.9, 20.15], [0.05, 3.73, 20.17], [2.18, 3.73, 20.74], [2.22, 0.11, 21.87], [-0.97, 1.82, 21.86], [2.08, 3.69, 22.96], [1.11, 1.9, 23.7], [4.32, 0.01, 23.61], [4.27, 3.7, 23.5], [2.55, 0.63, 47.12], [1.0, 3.31, 47.12], [4.09, 3.31, 47.12], [4.06, 1.54, 46.87], [1.03, 1.54, 46.86], [-0.65, 4.26, 46.9], [2.54, 4.16, 46.86], [4.15, 1.5, 44.99], [0.94, 1.49, 44.98], [-0.65, 4.26, 44.89], [2.54, 4.27, 44.98], [0.95, 5.19, 44.38], [-2.25, 5.19, 44.38], [-0.65, 2.42, 44.38], [2.54, 2.42, 44.34], [0.95, 5.19, 42.47], [-2.25, 5.19, 42.47], [-0.65, 2.42, 42.47], [2.54, 2.42, 42.47], [4.14, 1.5, 41.86], [0.95, 1.5, 41.86], [-0.65, 4.26, 41.86], [2.54, 4.26, 41.86], [4.14, 1.5, 39.97], [0.95, 1.5, 39.97], [-0.65, 4.27, 39.97], [2.54, 4.27, 39.97], [5.74, 0.58, 39.37], [2.54, 0.58, 39.37], [0.95, 3.34, 39.37], [4.14, 3.34, 39.37], [5.74, 0.58, 37.48], [2.54, 0.58, 37.48], [0.95, 3.34, 37.48], [4.14, 3.34, 37.48], [0.95, 5.19, 36.88], [-2.25, 5.19, 36.88], [-0.65, 2.42, 36.88], [2.55, 2.42, 36.88], [0.95, 5.19, 34.99], [-2.25, 5.19, 34.99], [-0.65, 2.42, 34.99], [2.55, 2.42, 34.99], [5.74, 0.57, 34.38], [2.55, 0.57, 34.38], [0.95, 3.34, 34.38], [4.14, 3.34, 34.38], [5.74, 0.58, 32.49], [2.54, 0.58, 32.49], [0.95, 3.34, 32.49], [4.14, 3.34, 32.49], [4.14, 1.5, 31.89], [0.95, 1.5, 31.89], [-0.65, 4.27, 31.89], [2.54, 4.27, 31.89], [4.14, 1.5, 29.98], [0.95, 1.5, 30.01], [-0.65, 4.27, 29.98], [2.54, 4.27, 29.98], [0.95, 5.19, 29.26], [-2.25, 5.18, 29.45], [-0.66, 2.42, 29.44], [2.55, 2.42, 29.44], [0.95, 5.19, 27.24], [-2.25, 5.29, 27.58], [-0.56, 2.37, 27.57], [2.45, 2.37, 27.57], [4.14, 1.64, 26.85], [0.94, 1.49, 27.01], [-0.77, 4.2, 26.86], [2.66, 4.19, 26.86], [4.15, 3.36, 26.01]], "largest_force_eV_per_A": 0.025}, "notes_on_the_results": {"warnings": ["The slab of SiC carries a field, by which its levels are put 0.55 eV higher at the interface than in its middle. The values are less sure for that.", "Alone, the slab of SiC has states deep in its gap, as a face that isn't fully reconstructed does. Its bare levels, the dipole and the work may therefore be far from a real surface's, and so may the line-up where the crystals hardly bond.", "The joined cell has next to no gap in r²SCAN, so the offsets depend on how the states there are filled.", "The joined cell has rearranged, moving an atom of Se in MgPSe₃ by 2.2 Å and an atom of Si in SiC by 2.1 Å, and another search could end elsewhere.", "Alone, the slab of SiC has rearranged, moving an atom of Si by 2.1 Å, much as in the joined cell. Its bare levels are that slab's, and the work is measured against it.", "The comparison with measurements ranked the pairs of endings by their works of separation less the learned potential's costs of cutting their faces, and wasn't repeated with this ranking."]}, "run_times": ["structure search with the learned potential PET-MAD and D3 (102 atoms): 412 s on 16 vCPUs (AMD EPYC).", "r²SCAN+rVV10 potentials and edges of a bulk crystal in our DFT code, 2 runs (10 to 12 atoms): 7 to 10 s each on 16 vCPUs (AMD EPYC).", "HSE06 band edges of a bulk crystal in our DFT code, 2 runs (10 to 12 atoms): 13 to 19 s each on 16 vCPUs (Intel Xeon).", "r²SCAN+rVV10 relaxation of a slab in our DFT code, 7 runs (30 to 102 atoms): 42 to 559 s each on 16 vCPUs (Intel Xeon).", "r²SCAN+rVV10 single point of a slab in our DFT code, 7 runs (30 to 102 atoms): 27 to 271 s each on 16 vCPUs (Intel Xeon).", "r²SCAN+rVV10 single points of two or three slabs that differ in their far faces, for the ranking, in our DFT code, 2 runs (72 to 120 atoms): 122 to 302 s each on 16 vCPUs (Intel Xeon).", "HSE06 band edges of MgPSe₃, at listed points and over the zone, in our DFT code (10 atoms): 19 s on 16 vCPUs (AMD EPYC).", "HSE06 band edges of SiC, at listed points and over the zone, in our DFT code (12 atoms): 10 s on 16 vCPUs (AMD EPYC)."]}